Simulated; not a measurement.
{"formula": "GdYB8", "space_group": "Cmmm", "property": "orbital make-up of the electronic states", "method": {"name": "r²SCAN, with Löwdin's projections of the states", "program": "our DFT code", "known_error": "In our tests on 61 crystals, our DFT code and VASP agreed within 0.05 eV on a centre and 1 point on a share nine times in ten, but another choice of orbitals often changes a share by 10 to 60% of itself, and typically moves a centre by 0.1 eV, or by 0.3 for an early metal's d and 0.7 for a metal's p."}, "notes": ["Our DFT code projects the states on free atoms' orbitals, made orthogonal by Löwdin's method, and our own script averages over energy, so counts and shares are approximate.", "A shell's centre is the mean energy of the middle 80% of its filled states, over all its element's atoms, and its marks are the means around their 10% and 90% points. Its count includes its share of the bonds, so a formally empty shell has one too.", "r²SCAN puts Gd's filled 4f states about 3 eV too high, and its empty ones too low.", "Energies are from the Fermi level, and states are counted down to −12 eV, or −17 for Gd 5d, Y 4d and B 2p. A shell may have gaps between its marks, so its centre is a mean and needn't be a level. Weight in a distant band can pull a mark far out, and the centre too.", "Densities of states are of both spins, and are converged to about 5%, except beside narrow peaks and in dips. Those at the Fermi level are averaged over about 0.1 eV, so beside a steep edge they take in its tail.", "The rest of the states lies in shells that aren't named, such as most elements' outer s, or in no orbital, as between the atoms. Most metals' empty p shells aren't projected on, so their neighbours' counts and shares take in part of that weight.", "The d shells of Gd and Y are wide enough to take in part of the neighbours' states, so their weight in the filled states and at the Fermi level can be too high.", "These states are calculated without spin–orbit coupling, which would split Gd 4f.", "The remaining notes are on the crystal's structure and ground state.", "r²SCAN can choose the wrong magnetic order in a metal."], "structure": {"cell": {"a": 10.043, "b": 10.094, "c": 4.031}, "sites": [["Gd", "4g", 0.1827, 0, 0], ["Y", "4i", 0, 0.3181, 0], ["B", "4h", 0.4124, 0, 0.5], ["B", "4j", 0, 0.0872, 0.5], ["B", "8m", 0.25, 0.25, 0.2033], ["B", "8q", 0.1427, 0.1817, 0.5], ["B", "8q", 0.1813, 0.3568, 0.5]], "relaxed_in": "r²SCAN", "starting_structure": "a guess, made by putting other elements into another crystal's structure, and relaxing or resizing it with learned potentials"}, "values": {"filled_shells": {"Gd 5d": {"electrons_per_atom": 1.9, "centre_eV": -4.12, "lower_mark_eV": -9.9, "upper_mark_eV": -0.7}, "Gd 4f": {"electrons_per_atom": 7.1, "centre_eV": -5.16, "lower_mark_eV": -5.3, "upper_mark_eV": -4.9}, "Y 4d": {"electrons_per_atom": 1.8, "centre_eV": -3.97, "lower_mark_eV": -9.8, "upper_mark_eV": -0.7}, "B 2p": {"electrons_per_atom": 2.4, "centre_eV": -5.27, "lower_mark_eV": -11.1, "upper_mark_eV": -1.9}}, "states_at_the_fermi_level_per_eV_per_atom": 0.099, "mean_states_per_eV_per_atom_in_ranges_from_the_fermi_level": {"−1.5 to 0 eV": 0.14, "−0.3 to 0 eV": 0.096, "0 to 0.3 eV": 0.095, "0 to 1.5 eV": 0.16}, "shares_at_the_fermi_level_percent": {"B 2p": 46, "Y 4d": 24, "Gd 5d": 22, "Gd 4f": 3, "the rest": 5}, "states_at_the_fermi_level_per_eV_per_atom_of_its_element": {"Gd 5d": 0.21, "Gd 4f": 0.035, "Y 4d": 0.24, "B 2p": 0.057}}, "ground_state": {"method": "r²SCAN", "program": "our DFT code", "energy_above_hull_meV_per_atom": 0, "magnetic_order": "antiferromagnetic"}, "notes_on_the_results": {"notes": ["Within 1.5 eV of the Fermi level the density of states, per eV and atom and averaged over about 0.1 eV, is highest (0.36) at the upper end of that range. Within 1.5 eV of the Fermi level it is lowest (0.086) at +0.05 eV."]}, "run_times": {"this_property": ["Our DFT code, r²SCAN single point with density of states (20 atoms, 225 k-points, 1,296-point k-mesh for the density of states, spin-polarised): 2.6 min on 16 vCPUs (Intel Xeon)."]}}